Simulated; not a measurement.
{"series": "Wet etching by F⁻, with 3 further water molecules: M(OH)F(H₂O)–NHM(OH)₂(H₂O)", "what_changes": "the element M", "about": "These values are gathered from the members' own records, and the series may have further members that aren't given here. A pair of members is compared in the methods that have both. The methods disagree on it if two put it in opposite orders, each by more than any stated margin, and it's otherwise too close to tell if one is within that margin. Signs are counted likewise. A percentage is null where the mean size is within the margin. Agreement between methods doesn't show that they're right.", "quantities": [{"quantity": "the free-energy barrier at 25 °C, in kJ/mol, as the largest rise from the separate reactants, their complex or an intermediate", "methods_and_checks": ["Each cluster is a free molecule, whose name gives the bond that breaks after a dash, or as atoms 1 and 2 of its SMILES, and one step's rate isn't a film's etch rate. The functionals' values are def2-TZVPD single points by PySCF 2.15.1, in SMD water unless another continuum is named, on B3LYP-D4's structures, which a learned potential proposed, and with B3LYP-D4's vibrations. Any CCSD(T) is Psi4 1.11's DLPNO, with MP2's correction to the basis limit and ωB97M-V's solvation. The separate reactants are the cluster alone, and the etchant with its waters, each at 1 mol/L but for water, which is pure. Every method's barrier is along the path whose top is the lowest found by ωB97M-V, though it may start from a minimum beside that path, and every method's highest free energy is on that same path, which needn't be the lowest by the other methods. These calculations missed their check against measurements. ωB97M-V's barriers are 13 kJ/mol (17%) off on average for molecules in water, and order 49 of 53 clearly different pairs rightly, but its differences are about as far off as the measured ones are large. Against films' etch rates it's 27 kJ/mol (30%) off for Si, Ge and their compounds, and 44 (54%) too low for metals' oxides. It orders only 24 of 35 clear pairs of films rightly, and wrongly makes nitride faster than silica in dilute HF, and Ge slower than Si in H₂O₂.", "A metal starts with at most four neighbours here, fewer than it has in many solids, and so may react far more easily than its film. Its levels include its uptake of water, which is taken to be fast, so they aren't like for like with a nonmetal's. It can take up only the case's own few waters, which it shares with any second metal, so it may still have too few."], "members": [{"member": "Al(OH)F(H₂O)–NHAl(OH)₂(H₂O)", "note": "Binding first. The cluster's form has NH₂(Al)(Al) and OH(Al) in place of the named form's NH(Al)(Al) and OH₂(Al), since none was found that is clearly lower by ωB97M-V.", "ωB97M-V": 46.8, "PBE0-D3(BJ)": 41.3, "r²SCAN-D4": 44.0, "LC-ωPBE-D3(BJ)": 49.0, "ωB97M-V in C-PCM": 36.1}, {"member": "Ga(OH)F(H₂O)–NHGa(OH)₂(H₂O)", "note": "Binding first. The cluster's form has NH₂(Ga)(Ga) and OH(Ga) in place of the named form's NH(Ga)(Ga) and OH₂(Ga), since none was found that is clearly lower by ωB97M-V.", "ωB97M-V": 51.9, "PBE0-D3(BJ)": 54.5, "r²SCAN-D4": 51.5, "LC-ωPBE-D3(BJ)": 56.4, "ωB97M-V in C-PCM": 39.7}, {"member": "In(OH)F(H₂O)–NHIn(OH)₂(H₂O)", "note": "Binding first. The cluster's form has NH₂(In)(In) and OH(In) in place of the named form's NH(In)(In) and OH₂(In), since none was found that is clearly lower by ωB97M-V.", "ωB97M-V": 69.4, "PBE0-D3(BJ)": 60.9, "r²SCAN-D4": 67.4, "LC-ωPBE-D3(BJ)": 69.9, "ωB97M-V in C-PCM": 77.1}, {"member": "Sc(OH)F(H₂O)–NHSc(OH)₂(H₂O)", "note": "Binding first. The cluster's form has NH₂(Sc)(Sc) and OH(Sc) in place of the named form's NH(Sc)(Sc) and OH₂(Sc), since none was found that is clearly lower by ωB97M-V.", "ωB97M-V": 46.5, "PBE0-D3(BJ)": 51.2, "r²SCAN-D4": 45.4, "LC-ωPBE-D3(BJ)": 49.0, "ωB97M-V in C-PCM": 52.0}], "agreement": {"margin": 4.0, "all methods": {"on_each_member's_sign": {"agree": 4, "disagree": 0}, "on_each_pair's_order": {"agree": 3, "disagree": 1, "too_close_to_tell": 2}}, "PBE0-D3(BJ) against ωB97M-V": {"on_each_member's_sign": {"agree": 4, "disagree": 0}, "on_each_pair's_order": {"agree": 4, "disagree": 0, "too_close_to_tell": 2}, "mean_difference": -1.68, "mean_absolute_difference_as_percent_of_the_mean_size": 9.9, "mean_absolute_difference_in_changes_between_members_as_percent_of_their_mean_size": 64.6}, "r²SCAN-D4 against ωB97M-V": {"on_each_member's_sign": {"agree": 4, "disagree": 0}, "on_each_pair's_order": {"agree": 5, "disagree": 0, "too_close_to_tell": 1}, "mean_difference": -1.57, "mean_absolute_difference_as_percent_of_the_mean_size": 2.9, "mean_absolute_difference_in_changes_between_members_as_percent_of_their_mean_size": 11.0}, "LC-ωPBE-D3(BJ) against ωB97M-V": {"on_each_member's_sign": {"agree": 4, "disagree": 0}, "on_each_pair's_order": {"agree": 5, "disagree": 0, "too_close_to_tell": 1}, "mean_difference": 2.43, "mean_absolute_difference_as_percent_of_the_mean_size": 4.5, "mean_absolute_difference_in_changes_between_members_as_percent_of_their_mean_size": 16.7}, "ωB97M-V in C-PCM against ωB97M-V": {"on_each_member's_sign": {"agree": 4, "disagree": 0}, "on_each_pair's_order": {"agree": 3, "disagree": 1, "too_close_to_tell": 2}, "mean_difference": -2.43, "mean_absolute_difference_as_percent_of_the_mean_size": 16.8, "mean_absolute_difference_in_changes_between_members_as_percent_of_their_mean_size": 102.8}}}, {"quantity": "the path's highest free energy above the separate reactants at 25 °C, in kJ/mol", "methods_and_checks": ["Each cluster is a free molecule, whose name gives the bond that breaks after a dash, or as atoms 1 and 2 of its SMILES, and one step's rate isn't a film's etch rate. The functionals' values are def2-TZVPD single points by PySCF 2.15.1, in SMD water unless another continuum is named, on B3LYP-D4's structures, which a learned potential proposed, and with B3LYP-D4's vibrations. Any CCSD(T) is Psi4 1.11's DLPNO, with MP2's correction to the basis limit and ωB97M-V's solvation. The separate reactants are the cluster alone, and the etchant with its waters, each at 1 mol/L but for water, which is pure. Every method's barrier is along the path whose top is the lowest found by ωB97M-V, though it may start from a minimum beside that path, and every method's highest free energy is on that same path, which needn't be the lowest by the other methods. These calculations missed their check against measurements. ωB97M-V's barriers are 13 kJ/mol (17%) off on average for molecules in water, and order 49 of 53 clearly different pairs rightly, but its differences are about as far off as the measured ones are large. Against films' etch rates it's 27 kJ/mol (30%) off for Si, Ge and their compounds, and 44 (54%) too low for metals' oxides. It orders only 24 of 35 clear pairs of films rightly, and wrongly makes nitride faster than silica in dilute HF, and Ge slower than Si in H₂O₂.", "A metal starts with at most four neighbours here, fewer than it has in many solids, and so may react far more easily than its film. Its levels include its uptake of water, which is taken to be fast, so they aren't like for like with a nonmetal's. It can take up only the case's own few waters, which it shares with any second metal, so it may still have too few."], "members": [{"member": "Al(OH)F(H₂O)–NHAl(OH)₂(H₂O)", "ωB97M-V": 15.2, "PBE0-D3(BJ)": 16.9, "r²SCAN-D4": 8.3, "LC-ωPBE-D3(BJ)": 28.2, "ωB97M-V in C-PCM": -2.6}, {"member": "Ga(OH)F(H₂O)–NHGa(OH)₂(H₂O)", "ωB97M-V": 43.3, "PBE0-D3(BJ)": 44.9, "r²SCAN-D4": 34.7, "LC-ωPBE-D3(BJ)": 56.4, "ωB97M-V in C-PCM": 18.0}, {"member": "In(OH)F(H₂O)–NHIn(OH)₂(H₂O)", "ωB97M-V": 38.4, "PBE0-D3(BJ)": 47.3, "r²SCAN-D4": 23.2, "LC-ωPBE-D3(BJ)": 55.0, "ωB97M-V in C-PCM": 4.6}, {"member": "Sc(OH)F(H₂O)–NHSc(OH)₂(H₂O)", "ωB97M-V": -35.6, "PBE0-D3(BJ)": -5.7, "r²SCAN-D4": -32.0, "LC-ωPBE-D3(BJ)": -14.7, "ωB97M-V in C-PCM": -59.3}], "agreement": {"margin": 4.0, "all methods": {"on_each_member's_sign": {"agree": 3, "disagree": 0, "too_close_to_tell": 1}, "on_each_pair's_order": {"agree": 5, "disagree": 0, "too_close_to_tell": 1}}, "PBE0-D3(BJ) against ωB97M-V": {"on_each_member's_sign": {"agree": 4, "disagree": 0}, "on_each_pair's_order": {"agree": 5, "disagree": 0, "too_close_to_tell": 1}, "mean_difference": 10.5, "mean_absolute_difference_as_percent_of_the_mean_size": 31.8, "mean_absolute_difference_in_changes_between_members_as_percent_of_their_mean_size": 35.4}, "r²SCAN-D4 against ωB97M-V": {"on_each_member's_sign": {"agree": 4, "disagree": 0}, "on_each_pair's_order": {"agree": 6, "disagree": 0}, "mean_difference": -6.77, "mean_absolute_difference_as_percent_of_the_mean_size": 25.9, "mean_absolute_difference_in_changes_between_members_as_percent_of_their_mean_size": 22.4}, "LC-ωPBE-D3(BJ) against ωB97M-V": {"on_each_member's_sign": {"agree": 4, "disagree": 0}, "on_each_pair's_order": {"agree": 5, "disagree": 0, "too_close_to_tell": 1}, "mean_difference": 15.9, "mean_absolute_difference_as_percent_of_the_mean_size": 48.0, "mean_absolute_difference_in_changes_between_members_as_percent_of_their_mean_size": 10.5}, "ωB97M-V in C-PCM against ωB97M-V": {"on_each_member's_sign": {"agree": 3, "disagree": 0, "too_close_to_tell": 1}, "on_each_pair's_order": {"agree": 6, "disagree": 0}, "mean_difference": -25.1, "mean_absolute_difference_as_percent_of_the_mean_size": 75.9, "mean_absolute_difference_in_changes_between_members_as_percent_of_their_mean_size": 19.1}}}]}